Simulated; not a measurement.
{"series": "Thermal ALD from MoF6 and SiH3Cl", "what_changes": "the film or its face", "about": "These values are gathered from the members' own records, and the series may have further members that aren't given here. A pair of members is compared in the methods that have both. The methods disagree on it if two put it in opposite orders, each by more than any stated margin, and it's otherwise too close to tell if one is within that margin. Signs are counted likewise. A percentage is null where the mean size is within the margin. Agreement between methods doesn't show that they're right.", "quantities": [{"quantity": "the lowest temperature at which the film grows, limited or not, in K", "methods_and_checks": ["Our own mean-field simulations of thermal ALD on one face of the film, every 25 °C from 50 to 650 °C, with rate constants from plane-wave DFT: rev-vdW-DF2's structures and vibrations, and each functional's single points. Doses are 10 Pa of the precursor for 2 s and 100 Pa of each co-reactant for 10 s. optB88-vdW is close kin to rev-vdW-DF2, and RPBE has no dispersion, which can give a molecule a false barrier to landing. The model has only the film's own surface and buries free carbon only where a quantity says so, so it can miss the decomposition that ends a real window. It assumes that by-products never return, so that an uphill cycle can run, that a dose of Si or B limits itself, and that just one layer of a compound film can react in a cycle, and mixes freely. It also assumes that H and a co-reactant's own species don't crowd the precursor's, though in DFT's layers they do. Many windows rest on that, so a note gives rev-vdW-DF2's value with shared crowding where it differs. Each cycle has its own list of steps, whose choice can change a carbon-bearing precursor's growth hundreds of times, and decide whether there is any. A full layer can jam, since a step's products need their whole size in it, which can give a false lack of growth. Growth can be very sensitive to those sizes: making one residue 7% smaller cut one cycle's a hundredfold, and giving fragments that differ only in H their own sizes, in place of one, moved some onsets by over 200 K, in several functionals alike. Growth counts as the film's where it's near its composition, the precursor doesn't go on depositing with its residues, and no one foreign solid stays favoured, with over one atom a nm² of its foreign elements on the face, through all the doses (in unlimited growth, the precursor's) of the last cycle, or of most of the last ones where they swing. One usually is after some dose, so a real film may be impure. Growth doesn't count as self-limited where a longer dose of the precursor, or of a co-reactant with Al or Zn, was found to raise the deposit steeply, to several layers. All four functionals put every checked deposition from a halide, a carbonyl or RuO4 too far uphill, by about half of its enthalpy's mean size, so a lack of growth, or etching, may be false even where they agree. This model missed our pass mark against published processes (70% of each outcome right, and temperatures within 50 K, better than guessing their median and 75% in order). So did an earlier version, whose cases guided its changes. It ran at its own doses, on flat faces, and is fitted to no case, but wasn't built blind to any. Growth counted, self-limited or not, at any temperature that the paper tried, unless one foreign solid stayed favoured. The figures are rev-vdW-DF2's. Its new cases are too few for a pass. Of 6 processes that grew the metal, it grew it in 3, but all of those are just old cases with one more dose. In 6 that grew an oxide or a nitride, it grew no metal, but nothing else either. For 7 precursors, its temperatures of decomposition were a mean 219 K from the published ones (42% of the absolute temperature; +162 K with its sign), or 120 K (23%; +40 K) if their carbon can become graphite, against 85 K for guessing their median. Many of the published ones are only upper bounds, and one is disputed. On the old cases, which are no test of the changes, it grew the metal in 19 of the 24 that did (RPBE in 4, and rev-vdW-DF2 in 2 if every adsorbate crowds every other), and wrongly in 3 of the 11 that didn't. It was off by 78 K (16%; +58 K) in 18 lowest reported temperatures of growth, against 47 K for guessing, and by 267 K (50%; +255 K) in 8 of decomposition, or 126 K (24%; +37 K) with graphite, against 86 K. Temperatures outside 50 to 650 °C count as those ends, and without graphite 9 of the 15 precursors didn't decompose below 650 °C. Most of the processes that grew the metal burn the ligands of Ru, Rh or Ir, and none confirms the model's growth from a chloride, or of a silicide or an aluminide. The model also missed our pass mark on published processes for Co, Cu, Ni, Pt, W and four nitrides, with no silicide or aluminide among them. They were listed beforehand, but the model was then changed after runs on closely related cycles, and a few weren't calculated. In rev-vdW-DF2 it grew the metal in 13 of 15 that did (7 if every adsorbate crowds every other, and 4 in RPBE), though two of those were only a Cu precursor's own decomposition. The count stayed at 13 until more of nitrogen's steps were added, which made it 14, but that came after these results had been seen, so the gain is no test. It grew the metal in just 2 of 12 more that had been set aside as poorer tests. It grew a conducting nitride in 2 of 10 that did, and only from 450 °C. Of 28 that gave an oxide, another nitride or nothing, it wrongly grew the conductor in 11 (4 with that crowding), and nothing in 14. With O₂ or O₃ as the only co-reactant, all 12 processes of Co, Cu, Ni and W really gave oxides, but it gave the metal in 7. It was off by a mean 122 K (23% of the absolute temperature; +89 K with its sign) in 11 lowest reported temperatures of growth, most of all on the nitrides, against 79 K for guessing their median. In 11 temperatures of decomposition, many only bounds and none on Cu or Ni, it was off by 264 K (51%; +264 K), or 135 K (26%; +84 K) with graphite, against 66 K. Those figures count as 650 °C the 2 that didn't grow below that, and the 7 that didn't decompose (1 with graphite)."], "members": [{"member": "Mo₃Si(110)", "note": "None up to 923 K in rev-vdW-DF2, r²SCAN+rVV10, optB88-vdW and RPBE. MoF4 leaves as fast as its vapour pressure in the model allows at 225 °C in r²SCAN+rVV10. That rate is an upper bound, and the pressure can be several powers of ten off, so any etching, onset or end of growth there is unsure. In rev-vdW-DF2 at 175 to 400 °C a dose converts or removes nearly all of the main solid in the one layer within reach, so with a deeper reach it might go on. Near or below the simulated amounts of F*, DFT's layers rebuild the face or react, so their saturation is unsure, and a real face may go on reacting."}, {"member": "Mo₅Si₃(110)", "note": "None up to 923 K in rev-vdW-DF2, r²SCAN+rVV10, optB88-vdW and RPBE. MoF5 leaves as fast as its vapour pressure in the model allows at 50 to 75 °C in r²SCAN+rVV10. That rate is an upper bound, and the pressure can be several powers of ten off, so any etching, onset or end of growth there is unsure. Such swings need the model's uniform layer, and may not be real. In rev-vdW-DF2 at 275 to 400 °C a dose converts or removes nearly all of the main solid in the one layer within reach, so with a deeper reach it might go on. Near or below the simulated amounts of F*, DFT's layers rebuild the face or react, so their saturation is unsure, and a real face may go on reacting."}, {"member": "hexagonal MoSi₂(10-11)", "note": "In rev-vdW-DF2 at 250 to 400 °C a dose converts or removes nearly all of the main solid in the one layer within reach, so with a deeper reach it might go on. Near or below the simulated amounts of Cl* and F*, DFT's layers rebuild the face or react, so their saturation is unsure, and a real face may go on reacting.", "r²SCAN+rVV10": 623.0, "optB88-vdW": 598.0, "RPBE": 873.0}, {"member": "tetragonal MoSi₂(110)", "note": "Perhaps lower in optB88-vdW. With shared crowding, 373 K. At 250 °C rev-vdW-DF2 favours solid MoF3 after MoF6, by 0.34 eV an atom. The model keeps such atoms on top, for another dose to remove, so a real film may be less pure, or that solid. That rate is an upper bound, and the pressure can be several powers of ten off, so any etching, onset or end of growth there is unsure. Such swings need the model's uniform layer, and may not be real. Near or below the simulated amounts of F*, DFT's layers rebuild the face or react, so their saturation is unsure, and a real face may go on reacting.", "rev-vdW-DF2": 348.0, "r²SCAN+rVV10": 523.0, "optB88-vdW": 323.0, "RPBE": 398.0}, {"member": "tetragonal MoSi₂(112)", "note": "None up to 923 K in RPBE. With shared crowding, 723 K. In rev-vdW-DF2 at 400 °C a dose converts or removes nearly all of the main solid in the one layer within reach, so with a deeper reach it might go on. Near or below the simulated amounts of F* and Si*, DFT's layers rebuild the face or react, so their saturation is unsure, and a real face may go on reacting.", "rev-vdW-DF2": 673.0, "r²SCAN+rVV10": 773.0, "optB88-vdW": 698.0}]}, {"quantity": "the width of the film's window of self-limited growth up to 400 °C, in K (25 for each temperature in it)", "methods_and_checks": ["Our own mean-field simulations of thermal ALD on one face of the film, every 25 °C from 50 to 650 °C, with rate constants from plane-wave DFT: rev-vdW-DF2's structures and vibrations, and each functional's single points. Doses are 10 Pa of the precursor for 2 s and 100 Pa of each co-reactant for 10 s. optB88-vdW is close kin to rev-vdW-DF2, and RPBE has no dispersion, which can give a molecule a false barrier to landing. The model has only the film's own surface and buries free carbon only where a quantity says so, so it can miss the decomposition that ends a real window. It assumes that by-products never return, so that an uphill cycle can run, that a dose of Si or B limits itself, and that just one layer of a compound film can react in a cycle, and mixes freely. It also assumes that H and a co-reactant's own species don't crowd the precursor's, though in DFT's layers they do. Many windows rest on that, so a note gives rev-vdW-DF2's value with shared crowding where it differs. Each cycle has its own list of steps, whose choice can change a carbon-bearing precursor's growth hundreds of times, and decide whether there is any. A full layer can jam, since a step's products need their whole size in it, which can give a false lack of growth. Growth can be very sensitive to those sizes: making one residue 7% smaller cut one cycle's a hundredfold, and giving fragments that differ only in H their own sizes, in place of one, moved some onsets by over 200 K, in several functionals alike. Growth counts as the film's where it's near its composition, the precursor doesn't go on depositing with its residues, and no one foreign solid stays favoured, with over one atom a nm² of its foreign elements on the face, through all the doses (in unlimited growth, the precursor's) of the last cycle, or of most of the last ones where they swing. One usually is after some dose, so a real film may be impure. Growth doesn't count as self-limited where a longer dose of the precursor, or of a co-reactant with Al or Zn, was found to raise the deposit steeply, to several layers. All four functionals put every checked deposition from a halide, a carbonyl or RuO4 too far uphill, by about half of its enthalpy's mean size, so a lack of growth, or etching, may be false even where they agree. This model missed our pass mark against published processes (70% of each outcome right, and temperatures within 50 K, better than guessing their median and 75% in order). So did an earlier version, whose cases guided its changes. It ran at its own doses, on flat faces, and is fitted to no case, but wasn't built blind to any. Growth counted, self-limited or not, at any temperature that the paper tried, unless one foreign solid stayed favoured. The figures are rev-vdW-DF2's. Its new cases are too few for a pass. Of 6 processes that grew the metal, it grew it in 3, but all of those are just old cases with one more dose. In 6 that grew an oxide or a nitride, it grew no metal, but nothing else either. For 7 precursors, its temperatures of decomposition were a mean 219 K from the published ones (42% of the absolute temperature; +162 K with its sign), or 120 K (23%; +40 K) if their carbon can become graphite, against 85 K for guessing their median. Many of the published ones are only upper bounds, and one is disputed. On the old cases, which are no test of the changes, it grew the metal in 19 of the 24 that did (RPBE in 4, and rev-vdW-DF2 in 2 if every adsorbate crowds every other), and wrongly in 3 of the 11 that didn't. It was off by 78 K (16%; +58 K) in 18 lowest reported temperatures of growth, against 47 K for guessing, and by 267 K (50%; +255 K) in 8 of decomposition, or 126 K (24%; +37 K) with graphite, against 86 K. Temperatures outside 50 to 650 °C count as those ends, and without graphite 9 of the 15 precursors didn't decompose below 650 °C. Most of the processes that grew the metal burn the ligands of Ru, Rh or Ir, and none confirms the model's growth from a chloride, or of a silicide or an aluminide. The model also missed our pass mark on published processes for Co, Cu, Ni, Pt, W and four nitrides, with no silicide or aluminide among them. They were listed beforehand, but the model was then changed after runs on closely related cycles, and a few weren't calculated. In rev-vdW-DF2 it grew the metal in 13 of 15 that did (7 if every adsorbate crowds every other, and 4 in RPBE), though two of those were only a Cu precursor's own decomposition. The count stayed at 13 until more of nitrogen's steps were added, which made it 14, but that came after these results had been seen, so the gain is no test. It grew the metal in just 2 of 12 more that had been set aside as poorer tests. It grew a conducting nitride in 2 of 10 that did, and only from 450 °C. Of 28 that gave an oxide, another nitride or nothing, it wrongly grew the conductor in 11 (4 with that crowding), and nothing in 14. With O₂ or O₃ as the only co-reactant, all 12 processes of Co, Cu, Ni and W really gave oxides, but it gave the metal in 7. It was off by a mean 122 K (23% of the absolute temperature; +89 K with its sign) in 11 lowest reported temperatures of growth, most of all on the nitrides, against 79 K for guessing their median. In 11 temperatures of decomposition, many only bounds and none on Cu or Ni, it was off by 264 K (51%; +264 K), or 135 K (26%; +84 K) with graphite, against 66 K. Those figures count as 650 °C the 2 that didn't grow below that, and the 7 that didn't decompose (1 with graphite)."], "members": [{"member": "Mo₃Si(110)", "note": "MoF4 leaves as fast as its vapour pressure in the model allows at 225 °C in r²SCAN+rVV10. That rate is an upper bound, and the pressure can be several powers of ten off, so any etching, onset or end of growth there is unsure. In rev-vdW-DF2 at 175 to 400 °C a dose converts or removes nearly all of the main solid in the one layer within reach, so with a deeper reach it might go on. Near or below the simulated amounts of F*, DFT's layers rebuild the face or react, so their saturation is unsure, and a real face may go on reacting.", "rev-vdW-DF2": 0.0, "r²SCAN+rVV10": 0.0, "optB88-vdW": 0.0, "RPBE": 0.0}, {"member": "Mo₅Si₃(110)", "note": "MoF5 leaves as fast as its vapour pressure in the model allows at 50 to 75 °C in r²SCAN+rVV10. That rate is an upper bound, and the pressure can be several powers of ten off, so any etching, onset or end of growth there is unsure. Such swings need the model's uniform layer, and may not be real. In rev-vdW-DF2 at 275 to 400 °C a dose converts or removes nearly all of the main solid in the one layer within reach, so with a deeper reach it might go on. Near or below the simulated amounts of F*, DFT's layers rebuild the face or react, so their saturation is unsure, and a real face may go on reacting.", "rev-vdW-DF2": 0.0, "r²SCAN+rVV10": 0.0, "optB88-vdW": 0.0, "RPBE": 0.0}, {"member": "hexagonal MoSi₂(10-11)", "note": "In rev-vdW-DF2 at 250 to 400 °C a dose converts or removes nearly all of the main solid in the one layer within reach, so with a deeper reach it might go on. Near or below the simulated amounts of Cl* and F*, DFT's layers rebuild the face or react, so their saturation is unsure, and a real face may go on reacting.", "r²SCAN+rVV10": 75.0, "optB88-vdW": 100.0, "RPBE": 0.0}, {"member": "tetragonal MoSi₂(110)", "note": "With shared crowding, 200 K. At 250 °C rev-vdW-DF2 favours solid MoF3 after MoF6, by 0.34 eV an atom. The model keeps such atoms on top, for another dose to remove, so a real film may be less pure, or that solid. That rate is an upper bound, and the pressure can be several powers of ten off, so any etching, onset or end of growth there is unsure. Such swings need the model's uniform layer, and may not be real. Near or below the simulated amounts of F*, DFT's layers rebuild the face or react, so their saturation is unsure, and a real face may go on reacting.", "r²SCAN+rVV10": 175.0}, {"member": "tetragonal MoSi₂(112)", "note": "With shared crowding, 0 K. In rev-vdW-DF2 at 400 °C a dose converts or removes nearly all of the main solid in the one layer within reach, so with a deeper reach it might go on. Near or below the simulated amounts of F* and Si*, DFT's layers rebuild the face or react, so their saturation is unsure, and a real face may go on reacting.", "rev-vdW-DF2": 25.0, "r²SCAN+rVV10": 0.0, "optB88-vdW": 0.0, "RPBE": 0.0}]}]}